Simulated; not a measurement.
{"formula": "AcSnF7", "space_group": "P2_1", "property": "orbital make-up of the electronic states", "method": {"name": "r²SCAN, with Löwdin's projections of the states", "program": "our DFT code", "known_error": "In our tests on 61 crystals, our DFT code and VASP agreed within 0.05 eV on a centre and 1 point on a share nine times in ten, but another choice of orbitals often changes a share by 10 to 60% of itself, and typically moves a centre by 0.1 eV, or by 0.3 for an early metal's d and 0.7 for a metal's p."}, "notes": ["Our DFT code projects the states on free atoms' orbitals, made orthogonal by Löwdin's method, and our own script averages over energy, so counts and shares are approximate.", "A shell's centre is the mean energy of the middle 80% of its filled states, over all its element's atoms, and its marks are the means around their 10% and 90% points. Its count includes its share of the bonds, so a formally empty shell has one too.", "What a shell has below the lowest energy that is counted, as in the 2s bands of N, O and F, is left out, so its count can be short.", "Energies are from the valence-band top, and states are counted down to −12 eV, or −17 for Sn 5s. A shell may have gaps between its marks, so its centre is a mean and needn't be a level. Weight in a distant band can pull a mark far out, and the centre too.", "The shares of the highest filled and the lowest empty state are means over any states that are degenerate with them. Those within 0.3 eV can differ, since a flatter band nearby can outweigh that state.", "The rest of the states lies in shells that aren't named, such as most elements' outer s, or in no orbital, as between the atoms. At the lowest empty state it is so large that the named shells are a poor description. Most metals' empty p shells aren't projected on, so their neighbours' counts and shares take in part of that weight.", "The d shell of Ac is wide enough to take in part of the neighbours' states, so its weight in the filled states can be too high.", "The f shell of Ac is empty in the free atom, so its count is mixed in from other states, and its weight in the filled states depends much on the projection.", "These states are calculated without spin–orbit coupling, which would split Sn 5p.", "The remaining notes are on the crystal's structure and ground state.", "The gap of a halide in r²SCAN is typically 25 to 35% too narrow, by our tests."], "structure": {"cell": {"a": 6.508, "b": 5.816, "c": 8.639, "beta": 101.76}, "sites": [["Ac", "2a", 0.1651, 0, 0.188], ["Sn", "2a", 0.3049, 0.0121, 0.7212], ["F", "2a", 0.07, 0.7966, 0.7158], ["F", "2a", 0.0779, 0.6473, 0.0389], ["F", "2a", 0.1101, 0.2754, 0.7059], ["F", "2a", 0.2595, -0.0012, 0.4895], ["F", "2a", 0.3523, 0.0281, 0.954], ["F", "2a", 0.4859, 0.2621, 0.2608], ["F", "2a", 0.4656, 0.7327, 0.2776]], "relaxed_in": "r²SCAN", "starting_structure": "a guess, made by putting other elements into another crystal's structure, and relaxing or resizing it with learned potentials"}, "values": {"filled_shells": {"Ac 6d": {"electrons_per_atom": 0.8, "centre_eV": -1.89, "lower_mark_eV": -3.5, "upper_mark_eV": -0.6}, "Ac 5f": {"electrons_per_atom": 0.4, "centre_eV": -1.31, "lower_mark_eV": -2.8, "upper_mark_eV": -0.3}, "Sn 5s": {"electrons_per_atom": 0.5, "centre_eV": -5.43, "lower_mark_eV": -5.6, "upper_mark_eV": -5.2}, "Sn 5p": {"electrons_per_atom": 0.6, "centre_eV": -3.2, "lower_mark_eV": -3.5, "upper_mark_eV": -2.0}, "F 2p": {"electrons_per_atom": 5.6, "centre_eV": -1.42, "lower_mark_eV": -3.5, "upper_mark_eV": -0.4}}, "shares_within_0.3_eV_of_the_valence_band_top_percent": {"F 2p": 96, "Ac 5f": 1, "Ac 6d": 1, "the rest": 2}, "shares_within_0.3_eV_of_the_conduction_band_bottom_percent": {"Sn 5s": 41, "F 2p": 17, "Ac 6d": 2, "the rest": 39}, "shares_of_the_highest_filled_state_percent": {"F 2p": 97, "Ac 5f": 1, "the rest": 2}, "shares_of_the_lowest_empty_state_percent": {"Sn 5s": 39, "F 2p": 15, "Ac 6d": 1, "the rest": 46}}, "ground_state": {"method": "r²SCAN", "program": "our DFT code", "energy_above_hull_meV_per_atom": 0, "magnetic_order": "none"}, "run_times": {"this_property": ["Our DFT code, r²SCAN single point with density of states (18 atoms, 60 k-points, 630-point k-mesh for the density of states): 1.8 min on 16 vCPUs (Intel Xeon)."]}}